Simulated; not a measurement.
{"formula": "ZnV2O2F8", "space_group": "P-1", "property": "effective masses", "method": {"name": "r²SCAN+rVV10 without spin–orbit coupling or phonons, as the bare bands' conductivity masses, averaged over each edge's carriers at 300 K", "program": "The DFT code and BoltzTraP2 26.3.1"}, "notes": ["A carrier's mass is the harmonic mean over directions.", "The distance to the next band is the least at one k-point, among the states within 0.1 eV of the edge.", "Values are capped at 50 mₑ. A heavier mass is only rough, and the interpolation's noise can make it far too light.", "Coordinates of k are in the reciprocal axes of the conventional cell.", "The remaining notes are on the crystal's structure and ground state.", "In our tests on thirteen oxides of pentavalent V, the gap in r²SCAN was from 13% narrower than the measured one to 30% wider, and more often wider."], "caution": "Some of these results are doubtful; see the notes after them.", "values": {"electron_mass_mₑ": 17, "electron_masses_by_direction_mₑ": {"at 8° from b": 7.0, "at 11° from the normal to the bc plane": 29, "normal to the ab plane": "over 50"}, "electron_mass_within_layers_mₑ": 11, "electron_density_of_states_mass_mₑ": 18, "effective_density_of_conduction_states_at_300_K_per_cm3": 1.9e+21, "conduction_bottom_at": "zone-boundary point k = (0, 0, 0.5)", "distance_to_the_next_conduction_band_eV": 0.0, "hole_mass_mₑ": 5.9, "hole_masses_by_direction_mₑ": {"along [1−10]": 2.5, "at 23° from the normal to the ab plane": 11, "at 10° from [111]": 44}, "hole_mass_within_layers_mₑ": 4.7, "hole_density_of_states_mass_mₑ": 9.7, "effective_density_of_valence_states_at_300_K_per_cm3": 7.5e+20, "valence_top_at": "zone-boundary point k = (0.5, 0.5, 0.5)", "distance_to_the_next_valence_band_eV": 0.02}, "structure": {"cell": {"a": 5.179, "b": 5.351, "c": 6.692, "alpha": 78.01, "beta": 80.04, "gamma": 74.88}, "sites": [["Zn", "1a", 0, 0, 0], ["V", "2i", 0.3657, 0.3536, 0.2285], ["O", "2i", 0.3658, 0.301, 0.4651], ["F", "2i", 0.1, 0.6567, 0.1935], ["F", "2i", 0.1221, 0.1752, 0.195], ["F", "2i", 0.3702, 0.9283, 0.8461], ["F", "2i", 0.3895, 0.4503, 0.8652]], "relaxed_in": "r²SCAN+rVV10", "starting_structure": "a guess, made by putting other elements into another crystal's structure, and relaxing or resizing it with learned potentials"}, "ground_state": {"method": "r²SCAN+rVV10", "program": "dft", "energy_above_hull_meV_per_atom": 0, "magnetic_order": "none"}, "notes_on_the_results": {"notes": ["Electrons, whose edge lies at the zone-boundary point k = (0, 0, 0.5): 6.99 mₑ at 8° from b, 29.0 at 11° from the normal to the bc plane and 6300 normal to the ab plane, with a harmonic mean of 16.9. Within the layers the mass runs from 6.99 mₑ at 8° from b to 29.0 at 11° from the normal to the bc plane, with a harmonic mean of 11.3. Their density-of-states mass, with all bands and valleys, is 18.0 mₑ. At the edge's own wavevector, the next band lies 0.07 eV higher. Among the states within 0.1 eV of the edge, that vertical distance falls to zero.", "HSE06 puts the valence top at zone-boundary point k = (0.5, 0, 0), so the holes' masses may differ from these.", "The remaining notes are on the crystal's structure and ground state.", "The crystal's relaxation moved far from the starting structure."], "on_the_method": {"known_error": "We have no test on bands as narrow as its electrons' and holes', whose masses depend strongly on the functional, and whose real carriers often hop as small polarons."}}, "run_times": {"this_property": ["r²SCAN+rVV10 single point with band energies, 4 runs (13 atoms, 60 k-points): from 8 s (bands at 162 k-points) to 12 s (bands at 308 k-points) on 16 vCPUs (AMD EPYC), summing to 41 s.", "BoltzTraP2, band interpolation and Boltzmann transport (13 atoms, 8 bands, 434 irreducible k-points): 7 s on 4 vCPUs (AMD EPYC).", "Together these used 11 vCPU-minutes."]}}